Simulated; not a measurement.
{"material": "Pmc2₁ ScAlN₂(010) [wurtzite (10-10)] on Fm-3m CaF₂(111)", "family": "junctions of semiconductors and insulators", "design": {"substrate": "CaF2", "film": "ScAlN2", "fit": 1}, "method": "One abrupt interface between two stoichiometric slabs in vacuum, at 0 K, with the film strained to the substrate. Indices are on the axes of each space group's standard setting. Each crystal was relaxed beforehand in r²SCAN+rVV10 in VASP. The learned potential PET-MAD ranked its faces and endings, and with D3 chose the arrangement, and but for magnetic metals and some other magnets set the film's thinning and inner displacements and each slab's far face, which DFT holds as they are. r²SCAN+rVV10 in our DFT code (PAW, 480 eV, dipole correction) relaxed up to 6 Å on each side of the interface, and the same atoms of each slab alone, for up to three pairs of endings. The values are those of the pair with the highest work of separation less the cost of its two cuts, which is the potential's less what the bare slabs gain in DFT. Band edges are those of the unstrained bulk crystals in HSE06, plus any spin–orbit shift from r²SCAN in VASP, lined up by the atoms' potentials in each slab's middle, and followed to the interface along any field there.", "check_against_measurements": {"summary": "The valence offsets were compared with published measurements on 103 pairs, whatever face was measured, and the conduction offsets on 40, many of them derived from measured gaps. They were 0.91 and 0.93 eV off (root mean square). Half of the valence offsets were within 0.38 eV, but 19 missed by over 1 eV, and the worst by 3.9 eV. Sorted afterwards, those with a face that is said to be made neutral by a partly filled plane, or with a warning of a field, did no better than predicting no change, and those with a gap of over 6 eV were about 1.2 eV off. The work and the dipole are unchecked. About a fifth of the library was added after this comparison: most of its magnets, ordered alloys and semimetals, every crystal of over 24 atoms, and those with Pr, Nd or a noble gas.", "properties": {"valence offset": {"bar": "missed, with a mean error in a change of 0.92 eV, against a bar of 0.35 and 1.76 for predicting no change", "least_change_taken_as_resolved": "0.95 eV"}, "conduction offset": {"bar": "missed, with a mean error in a change of 0.70 eV, against a bar of 0.35 and 1.42 for predicting no change", "least_change_taken_as_resolved": "0.95 eV"}}}, "known_limit": "Our DFT code often warns that a k-mesh, which is shifted off Γ, lacks the crystal's symmetry. For 107 bulk crystals with that warning, the HSE06 gaps were within 0.1 eV of VASP's. Its effect on the slabs is untested.", "warnings": ["Under this face, ScAlN₂'s ordered cell has planes with unlike shares of Sc and Al, where a random alloy's are alike. So its bare levels and the values belong to this ordering and ending, and needn't be the alloy's.", "ScAlN₂ is a small ordered cell, which stands for a crystal whose mixed atoms are usually disordered. Its gap and band edges may differ from a random one's by a few tenths of an eV.", "Nothing tests how far the two crystals would react in time, or whether this interface could be grown. Other faces, endings or oxygen contents can give very different values."], "caution": "Some of these results are doubtful; see the notes after them.", "substrate": {"formula": "CaF2", "space_group": "Fm-3m", "lattice_lengths_A": [5.427, 5.427, 5.427], "face": "(111)", "cells_in_the_ending": 1, "outer_planes_before_relaxing": "F, Ca at 0.8 Å, F at 1.6 Å", "on_the_relaxed_bare_face": "each element's outermost atom lies at a depth of 0.0 Å for F and 0.8 Å for Ca", "hse06_gap_eV": 9.49, "r2scan_rvv10_gap_without_spin_orbit_coupling_eV": 7.94, "spin_orbit_coupling_included": false, "bare_ionisation_energy_eV": 9.65, "bare_electron_affinity_eV": 0.16}, "film": {"formula": "ScAlN2", "space_group": "Pmc2_1", "lattice_lengths_A": [3.322, 5.916, 4.934], "face": "(010)", "cells_in_the_ending": 1, "outer_planes_before_relaxing": "ScN, AlN at 1.0 Å, AlN at 2.8 Å", "on_the_relaxed_bare_face": "each element's outermost atom lies at a depth of 0.0 Å for Sc, 0.0 Å for N and 0.9 Å for Al", "note": "The lattice lengths are the unstrained crystal's, and the bare levels the strained film's.", "hse06_gap_eV": 4.21, "r2scan_rvv10_gap_without_spin_orbit_coupling_eV": 3.37, "spin_orbit_coupling_included": false, "bare_ionisation_energy_eV": 4.57, "bare_electron_affinity_eV": 0.36}, "fit": "4 cells of ScAlN₂(010) on 5 of CaF₂(111), with [100] along [1-21], in 63.8 Å² and 218 atoms; the film is strained by +0.1% and −2.8% in the plane and +1.5% along its normal", "values": {"valence_offset_eV": 5.32, "conduction_offset_eV": 0.04, "work_of_separation_J_per_m2": 0.91, "shortest_distance_across_A": 2.32, "interface_dipole_eV": 0.24, "alignment": "between types I and II, as the two conduction edges are nearly level"}, "standard_errors": {}, "definitions": {"valence_offset_eV": "The film's valence edge less the substrate's.", "conduction_offset_eV": "The film's conduction edge less the substrate's.", "work_of_separation_J_per_m2": "The energy to part the interface into two relaxed slabs, with the film still strained.", "shortest_distance_across_A": "The shortest distance between an atom of the substrate and one of the film.", "interface_dipole_eV": "How far joining raises the film's levels against the substrate's, from where a common vacuum level puts them."}, "search": ["the learned potential PET-MAD, with D3's dispersion, relaxed 32 placings, and has a work of separation of 1.23 J/m² for this one", "CaF₂ ends, before relaxing and in one cell of its face, in F, Ca at 0.8 Å, F at 1.6 Å", "ScAlN₂ ends, before relaxing and in one cell of its face, in ScN, AlN at 1.0 Å, AlN at 2.8 Å", "ScAlN₂'s indices are on its ordered cell's axes, and its (010) is the (10-10) face of its parent wurtzite"], "other_endings": [], "bonding": "shortest distance across 2.32 Å (Sc–F, the film's atom first); contacts within 1.17 times their covalent radii and 0.7 Å of both atoms' shortest: Sc–F 12.5 per nm² at 2.32–2.59 Å, N–Ca 4.7 per nm² at 2.48–2.77 Å", "structure": {"cell_A": [[0.0, 6.647, 0.0], [-9.593, -3.323, 0.0], [0.0, 0.0, 56.0]], "symbols": "F Ca F F Ca F F Ca F F Ca F F Ca F F Ca F F Ca F F Ca F F Ca F F Ca F F Ca F F Ca F F Ca F F Ca F F Ca F F Ca F F Ca F F Ca F F Ca F F Ca F F Ca F F Ca F F Ca F F Ca F F Ca F F Ca F F Ca F F Ca F F Ca F F Ca F Sc N Al N N Al N Sc Sc N Al N N Al N Sc Sc N Al N N Al N Sc Sc N Al N N Al N Sc Sc N Al N N Al N Sc Sc N Al N N Al N Sc Sc N Al N N Al N Sc Sc N Al N N Al N Sc Sc N Al N N Al N Sc Sc N Al N N Al N Sc Sc N Al N N Al N Sc Sc N Al N N Al N Sc Sc N Al N N Al N Sc Sc N Al N N Al N Sc Sc N Al N N Al N Sc Sc N Al N N Al N Sc", "substrate_atoms": 90, "positions_from_the_learned_potential_A": [[-7.67, 0.0, 7.4], [-5.75, 1.11, 8.21], [-7.67, 2.22, 9.0], [-5.76, 1.11, 10.54], [-7.68, 2.21, 11.33], [-7.67, -0.0, 12.12], [-7.67, 2.22, 13.69], [-7.67, 0.0, 14.47], [-5.76, 1.11, 15.25], [-7.67, 0.0, 16.82], [-5.76, 1.11, 17.6], [-7.67, 2.22, 18.39], [-5.8, 1.11, 19.99], [-7.71, 2.22, 20.7], [-7.78, 0.06, 21.64], [-7.73, 2.23, 23.36], [-7.68, -0.02, 23.98], [-5.97, 1.13, 25.04], [-3.83, 0.0, 7.4], [-1.92, 1.11, 8.21], [-3.83, 2.22, 9.0], [-1.92, 1.11, 10.54], [-3.84, 2.21, 11.33], [-3.84, -0.0, 12.12], [-3.84, 2.22, 13.69], [-3.84, 0.0, 14.47], [-1.92, 1.11, 15.25], [-3.84, 0.0, 16.82], [-1.92, 1.11, 17.6], [-3.84, 2.22, 18.39], [-1.88, 1.1, 19.98], [-3.84, 2.14, 20.67], [-3.83, -0.03, 21.48], [-3.83, 1.98, 23.15], [-3.85, -0.06, 24.23], [-1.74, 1.08, 25.04], [-5.75, 3.33, 7.4], [-3.84, 4.43, 8.21], [-5.75, -1.11, 9.0], [-3.84, 4.43, 10.54], [-5.76, -1.11, 11.33], [-5.76, 3.32, 12.12], [-5.76, -1.11, 13.69], [-5.76, 3.32, 14.47], [-3.84, 4.43, 15.25], [-5.76, 3.32, 16.82], [-3.84, 4.43, 17.6], [-5.76, -1.11, 18.39], [-3.84, 4.38, 20.0], [-5.73, -1.08, 20.73], [-5.77, 3.29, 21.53], [-5.84, -0.96, 23.08], [-5.62, 3.27, 23.71], [-3.85, 4.42, 24.15], [-9.59, -3.32, 7.4], [-7.67, -2.22, 8.21], [-9.59, -1.11, 9.0], [-7.67, -2.22, 10.54], [-0.0, 2.21, 11.33], [-9.59, 3.32, 12.12], [-9.59, -1.11, 13.69], [0.0, 0.0, 14.47], [-7.67, -2.22, 15.25], [0.0, 0.0, 16.82], [-7.67, -2.22, 17.6], [-9.59, -1.11, 18.39], [-7.66, -2.19, 20.0], [-9.56, -1.1, 20.69], [-9.5, -3.25, 21.65], [-9.56, -1.1, 23.38], [-0.0, 6.62, 24.01], [-6.63, -2.09, 25.2], [-1.91, 3.33, 7.4], [-9.59, 1.11, 8.21], [-1.91, 5.54, 9.0], [-9.59, 1.11, 10.54], [-1.92, 5.54, 11.33], [-1.92, 3.32, 12.12], [-1.92, 5.54, 13.69], [-1.92, 3.32, 14.47], [-9.59, 1.11, 15.25], [-1.92, 3.32, 16.82], [0.0, 4.43, 17.6], [-1.92, 5.54, 18.39], [-0.01, 4.46, 20.0], [-1.94, 5.57, 20.72], [-1.9, 3.28, 21.52], [-1.83, 5.66, 23.07], [-2.05, 3.3, 23.69], [-1.08, 4.58, 25.24], [-4.03, 2.89, 48.6], [-1.31, 2.89, 48.57], [-1.67, 1.23, 47.7], [-3.6, 1.23, 47.55], [-1.2, 1.23, 45.87], [-8.92, -2.09, 45.75], [-3.78, 2.89, 44.82], [-1.6, 2.89, 44.77], [-4.01, 2.89, 42.68], [-1.38, 2.89, 42.63], [-1.72, 1.23, 41.68], [-3.6, 1.23, 41.56], [-1.2, 1.23, 39.89], [-8.91, -2.1, 39.77], [-3.78, 2.89, 38.82], [-1.61, 2.89, 38.77], [-4.01, 2.89, 36.68], [-1.38, 2.89, 36.63], [-1.72, 1.23, 35.68], [-3.6, 1.23, 35.56], [-1.2, 1.23, 33.88], [-8.91, -2.1, 33.77], [-3.78, 2.89, 32.82], [-1.61, 2.89, 32.77], [-4.0, 2.9, 30.67], [-1.39, 2.89, 30.65], [-1.72, 1.24, 29.69], [-3.6, 1.24, 29.56], [-1.19, 1.24, 27.92], [-8.88, -2.06, 27.72], [-3.7, 2.9, 26.84], [-1.6, 2.91, 26.83], [-8.82, -0.43, 48.6], [-6.11, -0.43, 48.57], [-6.47, -2.09, 47.7], [-8.39, -2.09, 47.55], [-6.0, 4.55, 45.87], [-4.12, 4.55, 45.75], [-8.58, -0.43, 44.82], [-6.4, -0.43, 44.77], [-8.8, -0.43, 42.68], [-6.18, -0.43, 42.63], [-6.51, -2.1, 41.68], [-8.4, -2.1, 41.56], [-6.0, 4.55, 39.89], [-4.12, 4.55, 39.77], [-8.58, -0.43, 38.82], [-6.4, -0.43, 38.77], [-8.8, -0.43, 36.68], [-6.18, -0.43, 36.63], [-6.51, -2.1, 35.68], [-8.4, -2.1, 35.56], [-6.0, 4.55, 33.88], [-4.12, 4.55, 33.77], [-8.58, -0.43, 32.82], [-6.4, -0.43, 32.77], [-8.79, -0.42, 30.67], [-6.19, -0.42, 30.65], [-6.51, -2.09, 29.7], [-8.4, -2.08, 29.55], [-5.98, 4.53, 27.94], [-4.07, 4.54, 27.73], [-8.49, -0.4, 26.79], [-6.35, -0.45, 26.85], [-4.03, -0.43, 48.6], [-1.31, -0.43, 48.57], [-1.67, 4.55, 47.7], [-3.6, 4.55, 47.55], [-1.2, 4.55, 45.87], [-8.92, 1.23, 45.75], [-3.78, -0.43, 44.82], [-1.6, -0.43, 44.77], [-4.01, -0.43, 42.68], [-1.38, -0.43, 42.63], [-1.72, 4.55, 41.68], [-3.6, 4.55, 41.56], [-1.2, 4.55, 39.89], [-8.91, 1.23, 39.77], [-3.78, -0.43, 38.82], [-1.61, -0.43, 38.77], [-4.01, -0.43, 36.68], [-1.38, -0.43, 36.63], [-1.72, 4.55, 35.68], [-3.6, 4.55, 35.56], [-1.2, 4.55, 33.88], [-8.91, 1.23, 33.77], [-3.78, -0.43, 32.82], [-1.61, -0.43, 32.77], [-4.0, -0.42, 30.67], [-1.39, -0.42, 30.65], [-1.72, 4.56, 29.72], [-3.61, 4.56, 29.57], [-1.2, 4.55, 27.96], [-8.89, 1.23, 27.72], [-3.77, -0.43, 26.8], [-1.61, -0.45, 26.85], [-8.82, 2.89, 48.6], [-6.11, 2.89, 48.57], [-6.47, 1.23, 47.7], [-8.39, 1.23, 47.55], [-6.0, 1.23, 45.87], [-4.12, 1.23, 45.75], [-8.58, 2.89, 44.82], [-6.4, 2.89, 44.77], [-8.8, 2.89, 42.68], [-6.18, 2.89, 42.63], [-6.51, 1.23, 41.68], [-8.4, 1.23, 41.56], [-6.0, 1.23, 39.89], [-4.12, 1.23, 39.77], [-8.58, 2.89, 38.82], [-6.4, 2.89, 38.77], [-8.8, 2.89, 36.68], [-6.18, 2.89, 36.63], [-6.51, 1.23, 35.68], [-8.4, 1.23, 35.56], [-6.0, 1.23, 33.88], [-4.12, 1.23, 33.77], [-8.58, 2.89, 32.82], [-6.4, 2.89, 32.77], [-8.8, 2.9, 30.66], [-6.19, 2.9, 30.65], [-6.51, 1.24, 29.69], [-8.4, 1.24, 29.55], [-6.0, 1.25, 27.92], [-4.09, 1.26, 27.73], [-8.61, 2.91, 26.79], [-6.48, 2.91, 26.82]], "relaxed_positions_A": [[-7.67, 0.0, 7.4], [-5.75, 1.11, 8.21], [-7.67, 2.22, 9.0], [-5.76, 1.11, 10.54], [-7.68, 2.21, 11.33], [-7.67, -0.0, 12.12], [-7.67, 2.22, 13.69], [-7.67, 0.0, 14.47], [-5.76, 1.11, 15.25], [-7.67, 0.0, 16.82], [-5.76, 1.11, 17.6], [-7.67, 2.22, 18.39], [-5.8, 1.11, 19.96], [-7.71, 2.22, 20.74], [-7.78, 0.06, 21.58], [-7.73, 2.21, 23.29], [-7.73, -0.04, 24.06], [-5.97, 1.14, 25.0], [-3.83, 0.0, 7.4], [-1.92, 1.11, 8.21], [-3.83, 2.22, 9.0], [-1.92, 1.11, 10.54], [-3.84, 2.21, 11.33], [-3.84, -0.0, 12.12], [-3.84, 2.22, 13.69], [-3.84, 0.0, 14.47], [-1.92, 1.11, 15.25], [-3.84, 0.0, 16.82], [-1.92, 1.11, 17.6], [-3.84, 2.22, 18.39], [-1.88, 1.11, 19.94], [-3.84, 2.15, 20.69], [-3.83, -0.03, 21.41], [-3.83, 1.95, 23.11], [-3.86, -0.05, 24.29], [-1.74, 1.08, 24.98], [-5.75, 3.33, 7.4], [-3.84, 4.43, 8.21], [-5.75, -1.11, 9.0], [-3.84, 4.43, 10.54], [-5.76, -1.11, 11.33], [-5.76, 3.32, 12.12], [-5.76, -1.11, 13.69], [-5.76, 3.32, 14.47], [-3.84, 4.43, 15.25], [-5.76, 3.32, 16.82], [-3.84, 4.43, 17.6], [-5.76, -1.11, 18.39], [-3.84, 4.38, 19.97], [-5.74, -1.07, 20.77], [-5.77, 3.29, 21.52], [-5.89, -0.9, 23.06], [-5.61, 3.23, 23.71], [-3.84, 4.45, 23.9], [-9.59, -3.32, 7.4], [-7.67, -2.22, 8.21], [-9.59, -1.11, 9.0], [-7.67, -2.22, 10.54], [-0.0, 2.21, 11.33], [-9.59, 3.32, 12.12], [-9.59, -1.11, 13.69], [0.0, 0.0, 14.47], [-7.67, -2.22, 15.25], [0.0, 0.0, 16.82], [-7.67, -2.22, 17.6], [-9.59, -1.11, 18.39], [-7.64, -2.19, 19.96], [-9.56, -1.11, 20.73], [-9.49, -3.25, 21.56], [-9.55, -1.12, 23.31], [0.05, 6.6, 24.12], [-6.63, -2.1, 25.16], [-1.91, 3.33, 7.4], [-9.59, 1.11, 8.21], [-1.91, 5.54, 9.0], [-9.59, 1.11, 10.54], [-1.92, 5.54, 11.33], [-1.92, 3.32, 12.12], [-1.92, 5.54, 13.69], [-1.92, 3.32, 14.47], [-9.59, 1.11, 15.25], [-1.92, 3.32, 16.82], [0.0, 4.43, 17.6], [-1.92, 5.54, 18.39], [-0.02, 4.45, 19.95], [-1.92, 5.57, 20.76], [-1.91, 3.28, 21.49], [-1.73, 5.65, 23.04], [-2.05, 3.27, 23.69], [-1.11, 4.58, 25.21], [-4.03, 2.9, 48.57], [-1.32, 2.89, 48.54], [-1.67, 1.23, 47.67], [-3.6, 1.23, 47.52], [-1.21, 1.24, 45.84], [-8.92, -2.09, 45.72], [-3.79, 2.9, 44.79], [-1.61, 2.9, 44.74], [-4.01, 2.89, 42.65], [-1.39, 2.9, 42.6], [-1.72, 1.23, 41.65], [-3.61, 1.23, 41.53], [-1.21, 1.23, 39.86], [-8.92, -2.09, 39.74], [-3.78, 2.9, 38.79], [-1.61, 2.89, 38.74], [-4.01, 2.89, 36.65], [-1.39, 2.9, 36.6], [-1.72, 1.23, 35.65], [-3.61, 1.23, 35.53], [-1.21, 1.23, 33.85], [-8.92, -2.09, 33.74], [-3.78, 2.9, 32.79], [-1.61, 2.89, 32.74], [-4.01, 2.9, 30.64], [-1.38, 2.89, 30.61], [-1.72, 1.24, 29.67], [-3.61, 1.24, 29.52], [-1.2, 1.25, 27.88], [-8.89, -2.06, 27.67], [-3.72, 2.9, 26.76], [-1.61, 2.91, 26.81], [-8.83, -0.43, 48.57], [-6.12, -0.43, 48.54], [-6.47, -2.09, 47.67], [-8.4, -2.09, 47.52], [-6.01, 4.56, 45.84], [-4.12, 4.56, 45.72], [-8.58, -0.43, 44.79], [-6.41, -0.43, 44.74], [-8.81, -0.43, 42.65], [-6.18, -0.43, 42.6], [-6.52, -2.09, 41.65], [-8.4, -2.09, 41.53], [-6.0, 4.55, 39.86], [-4.12, 4.55, 39.74], [-8.58, -0.43, 38.79], [-6.41, -0.43, 38.74], [-8.81, -0.43, 36.65], [-6.18, -0.43, 36.6], [-6.52, -2.09, 35.65], [-8.4, -2.09, 35.53], [-6.0, 4.55, 33.85], [-4.12, 4.55, 33.74], [-8.58, -0.43, 32.79], [-6.41, -0.43, 32.74], [-8.8, -0.42, 30.63], [-6.19, -0.42, 30.6], [-6.52, -2.09, 29.68], [-8.41, -2.08, 29.51], [-6.0, 4.52, 27.91], [-4.09, 4.53, 27.7], [-8.5, -0.4, 26.7], [-6.35, -0.45, 26.84], [-4.03, -0.43, 48.57], [-1.32, -0.43, 48.54], [-1.67, 4.56, 47.67], [-3.6, 4.56, 47.52], [-1.21, 4.56, 45.84], [-8.92, 1.24, 45.72], [-3.79, -0.43, 44.79], [-1.61, -0.43, 44.74], [-4.01, -0.43, 42.65], [-1.39, -0.43, 42.6], [-1.72, 4.55, 41.65], [-3.61, 4.56, 41.53], [-1.21, 4.55, 39.86], [-8.92, 1.23, 39.74], [-3.78, -0.43, 38.79], [-1.61, -0.43, 38.74], [-4.01, -0.43, 36.65], [-1.39, -0.43, 36.6], [-1.72, 4.55, 35.65], [-3.61, 4.56, 35.53], [-1.21, 4.55, 33.85], [-8.92, 1.23, 33.74], [-3.78, -0.43, 32.79], [-1.61, -0.43, 32.74], [-4.01, -0.42, 30.64], [-1.38, -0.42, 30.61], [-1.73, 4.56, 29.7], [-3.61, 4.56, 29.53], [-1.21, 4.55, 27.93], [-8.9, 1.23, 27.68], [-3.8, -0.43, 26.74], [-1.63, -0.45, 26.84], [-8.83, 2.9, 48.57], [-6.12, 2.89, 48.54], [-6.47, 1.23, 47.67], [-8.4, 1.23, 47.52], [-6.01, 1.24, 45.84], [-4.12, 1.24, 45.72], [-8.58, 2.9, 44.79], [-6.41, 2.9, 44.74], [-8.81, 2.89, 42.65], [-6.18, 2.9, 42.6], [-6.52, 1.23, 41.65], [-8.4, 1.23, 41.53], [-6.0, 1.23, 39.86], [-4.12, 1.23, 39.74], [-8.58, 2.9, 38.79], [-6.41, 2.89, 38.74], [-8.81, 2.89, 36.65], [-6.18, 2.9, 36.6], [-6.52, 1.23, 35.65], [-8.4, 1.23, 35.53], [-6.0, 1.23, 33.85], [-4.12, 1.23, 33.74], [-8.58, 2.9, 32.79], [-6.41, 2.89, 32.74], [-8.81, 2.9, 30.63], [-6.18, 2.9, 30.61], [-6.52, 1.24, 29.67], [-8.41, 1.24, 29.51], [-6.01, 1.26, 27.88], [-4.1, 1.27, 27.7], [-8.63, 2.91, 26.7], [-6.49, 2.91, 26.79]], "largest_force_eV_per_A": 0.046}, "notes_on_the_results": {"warnings": ["The joined cell has rearranged, moving an atom of F in CaF₂ by 1.2 Å, and another search could end elsewhere."]}, "run_times": ["structure search with the learned potential PET-MAD and D3 (218 atoms): 334 s on 16 vCPUs (Intel Xeon).", "r²SCAN+rVV10 potentials and edges of a bulk crystal in our DFT code, 2 runs (3 to 8 atoms): 4 to 9 s each on 16 vCPUs (AMD EPYC, Intel Xeon).", "HSE06 band edges of a bulk crystal in our DFT code, 2 runs (3 to 8 atoms): 5 s each on 16 vCPUs (AMD EPYC, Intel Xeon).", "r²SCAN+rVV10 relaxation of a slab in our DFT code, 3 runs (90 to 218 atoms): 81 to 951 s each on 16 vCPUs (AMD EPYC, Intel Xeon).", "r²SCAN+rVV10 single point of a slab in our DFT code, 3 runs (90 to 218 atoms): 35 to 226 s each on 16 vCPUs (AMD EPYC)."]}